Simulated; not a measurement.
{"material": "I-4 ZnGa₂Te₄(100) on Fm-3m MgSe(100)", "family": "junctions of semiconductors and insulators", "design": {"substrate": "MgSe", "film": "ZnGa2Te4", "fit": 1}, "method": "One abrupt interface between two stoichiometric slabs in vacuum, at 0 K, with the film strained to the substrate. Indices are on the axes of each space group's standard setting. Each crystal was relaxed beforehand in r²SCAN+rVV10 in VASP. The learned potential PET-MAD ranked its faces and endings, and with D3 chose the arrangement, and but for magnetic metals and some other magnets set the film's thinning and inner displacements and each slab's far face, which DFT holds as they are. r²SCAN+rVV10 in our DFT code (PAW, 480 eV, dipole correction) relaxed up to 6 Å on each side of the interface, and the same atoms of each slab alone, for up to three pairs of endings. The values are those of the pair with the highest work of separation less the cost of its two cuts, which is the potential's less what the bare slabs gain in DFT. Band edges are those of the unstrained bulk crystals in HSE06, plus any spin–orbit shift from r²SCAN in VASP, lined up by the atoms' potentials in each slab's middle, and followed to the interface along any field there.", "check_against_measurements": {"summary": "The valence offsets were compared with published measurements on 103 pairs, whatever face was measured, and the conduction offsets on 40, many of them derived from measured gaps. They were 0.91 and 0.93 eV off (root mean square). Half of the valence offsets were within 0.38 eV, but 19 missed by over 1 eV, and the worst by 3.9 eV. Sorted afterwards, those with a face that is said to be made neutral by a partly filled plane, or with a warning of a field, did no better than predicting no change, and those with a gap of over 6 eV were about 1.2 eV off. The work and the dipole are unchecked. About a fifth of the library was added after this comparison: most of its magnets, ordered alloys and semimetals, every crystal of over 24 atoms, and those with Pr, Nd or a noble gas.", "properties": {"valence offset": {"bar": "missed, with a mean error in a change of 0.92 eV, against a bar of 0.35 and 1.76 for predicting no change", "least_change_taken_as_resolved": "0.95 eV"}, "conduction offset": {"bar": "missed, with a mean error in a change of 0.70 eV, against a bar of 0.35 and 1.42 for predicting no change", "least_change_taken_as_resolved": "0.95 eV"}}}, "known_limit": "Our DFT code often warns that a k-mesh, which is shifted off Γ, lacks the crystal's symmetry. For 107 bulk crystals with that warning, the HSE06 gaps were within 0.1 eV of VASP's. Its effect on the slabs is untested.", "warnings": ["Nothing tests how far the two crystals would react in time, or whether this interface could be grown. Other faces, endings or oxygen contents can give very different values."], "caution": "Some of these results are doubtful; see the notes after them.", "substrate": {"formula": "MgSe", "space_group": "Fm-3m", "lattice_lengths_A": [5.451, 5.451, 5.451], "face": "(100)", "cells_in_the_ending": 1, "outer_planes_before_relaxing": "MgSe, MgSe at 2.7 Å", "on_the_relaxed_bare_face": "each element's outermost atom lies at a depth of 0.0 Å for Se and 0.2 Å for Mg", "hse06_gap_eV": 2.54, "r2scan_rvv10_gap_without_spin_orbit_coupling_eV": 2.47, "spin_orbit_coupling_included": true, "bare_ionisation_energy_eV": 5.5, "bare_electron_affinity_eV": 2.97}, "film": {"formula": "ZnGa2Te4", "space_group": "I-4", "lattice_lengths_A": [5.977, 5.977, 11.822], "face": "(100)", "cells_in_the_ending": 1, "outer_planes_before_relaxing": "Te₂, ZnGa₂ at 1.6 Å, Te₄ at 3.1 Å (the cut goes through a plane of Te₄, and leaves it partly filled, with Te₂)", "on_the_relaxed_bare_face": "each element's outermost atom lies at a depth of 0.0 Å for Te, 1.5 Å for Ga and 2.0 Å for Zn", "note": "The lattice lengths are the unstrained crystal's, and the bare levels the strained film's.", "hse06_gap_eV": 1.54, "r2scan_rvv10_gap_without_spin_orbit_coupling_eV": 1.39, "spin_orbit_coupling_included": true, "bare_ionisation_energy_eV": 5.68, "bare_electron_affinity_eV": 4.14}, "fit": "2 cells of ZnGa₂Te₄(100) on 9 of MgSe(100), with [010] along [011], in 133.7 Å² and 238 atoms; the film is strained by −2.2% and −3.3% in the plane and +2.6% along its normal", "values": {"valence_offset_eV": -0.24, "conduction_offset_eV": -1.24, "work_of_separation_J_per_m2": 0.18, "shortest_distance_across_A": 3.35, "interface_dipole_eV": -0.07, "alignment": "staggered (type II), with the lower conduction edge in ZnGa₂Te₄ and the higher valence edge in MgSe"}, "standard_errors": {}, "definitions": {"valence_offset_eV": "The film's valence edge less the substrate's.", "conduction_offset_eV": "The film's conduction edge less the substrate's.", "work_of_separation_J_per_m2": "The energy to part the interface into two relaxed slabs, with the film still strained.", "shortest_distance_across_A": "The shortest distance between an atom of the substrate and one of the film.", "interface_dipole_eV": "How far joining raises the film's levels against the substrate's, from where a common vacuum level puts them."}, "search": ["the learned potential PET-MAD, with D3's dispersion, relaxed 32 placings, and has a work of separation of 0.18 J/m² for this one", "MgSe ends, before relaxing and in one cell of its face, in MgSe, MgSe at 2.7 Å", "ZnGa₂Te₄ ends, before relaxing and in one cell of its face, in Te₂, ZnGa₂ at 1.6 Å, Te₄ at 3.1 Å (the cut goes through a plane of Te₄, and leaves it partly filled, with Te₂)"], "other_endings": [], "bonding": "shortest distance across 3.35 Å (Te–Mg, the film's atom first); contacts within 1.17 times their covalent radii and 0.7 Å of both atoms' shortest: none", "structure": {"cell_A": [[11.563, 0.0, 0.0], [0.0, 11.563, 0.0], [0.0, 0.0, 57.6]], "symbols": "Mg Se Mg Se Mg Se Mg Se Mg Se Mg Se Mg Se Mg Se Mg Se Mg Se Mg Se Mg Se Mg Se Mg Se Mg Se Mg Se Mg Se Mg Se Mg Se Mg Se Mg Se Mg Se Mg Se Mg Se Mg Se Mg Se Mg Se Mg Se Mg Se Mg Se Mg Se Mg Se Mg Se Mg Se Mg Se Mg Se Mg Se Mg Se Mg Se Mg Se Mg Se Mg Se Mg Se Mg Se Mg Se Mg Se Mg Se Mg Se Mg Se Mg Se Mg Se Mg Se Mg Se Mg Se Mg Se Mg Se Mg Se Mg Se Mg Se Mg Se Mg Se Mg Se Mg Se Te Te Zn Ga Ga Te Te Te Te Zn Ga Ga Te Te Te Te Zn Ga Ga Te Te Te Te Zn Ga Ga Te Te Te Te Zn Ga Ga Te Te Te Te Zn Ga Ga Te Te Te Te Zn Ga Ga Te Te Te Te Zn Ga Ga Te Te Te Te Zn Ga Ga Te Te Te Te Zn Ga Ga Te Te Te Te Zn Ga Ga Te Te Te Te Zn Ga Ga Te Te Te Te Zn Ga Ga Te Te Te Te Zn Ga Ga Te Te Te Te Zn Ga Ga Te Te Te Te Zn Ga Ga Te Te", "substrate_atoms": 126, "positions_from_the_learned_potential_A": [[0.01, 3.85, 6.73], [1.93, 1.92, 6.52], [1.93, 1.93, 9.26], [11.56, 3.85, 9.36], [0.0, 3.85, 12.05], [1.93, 1.93, 12.05], [1.93, 1.93, 14.78], [0.0, 3.85, 14.78], [0.0, 3.85, 17.5], [1.93, 1.93, 17.5], [1.93, 1.94, 20.3], [11.56, 3.86, 20.19], [0.0, 0.01, 22.81], [1.91, 1.92, 23.03], [0.01, 7.71, 6.73], [1.93, 5.77, 6.52], [1.93, 5.78, 9.26], [11.56, 7.71, 9.36], [0.0, 7.71, 12.05], [1.93, 5.78, 12.05], [1.93, 5.78, 14.78], [0.0, 7.71, 14.78], [0.0, 7.71, 17.5], [1.93, 5.78, 17.5], [1.93, 5.79, 20.28], [0.01, 7.71, 20.23], [0.0, 3.86, 22.81], [1.94, 5.77, 22.99], [0.01, 11.56, 6.73], [1.93, 9.63, 6.52], [1.93, 9.64, 9.26], [11.56, 11.56, 9.36], [0.0, 11.56, 12.05], [1.93, 9.64, 12.05], [1.93, 9.64, 14.78], [0.0, 11.56, 14.78], [0.0, 11.56, 17.5], [1.93, 9.64, 17.5], [1.92, 9.64, 20.28], [11.56, 0.0, 20.18], [0.01, 7.7, 22.95], [1.95, 9.66, 22.98], [3.86, 3.85, 6.73], [5.79, 1.92, 6.52], [5.78, 1.93, 9.26], [3.85, 3.85, 9.36], [3.85, 3.85, 12.05], [5.78, 1.93, 12.05], [5.78, 1.93, 14.78], [3.85, 3.85, 14.78], [3.85, 3.85, 17.5], [5.78, 1.93, 17.5], [5.78, 1.94, 20.3], [3.85, 3.84, 20.2], [3.84, 0.02, 22.8], [5.79, 1.92, 23.05], [3.86, 7.71, 6.73], [5.79, 5.77, 6.52], [5.78, 5.78, 9.26], [3.85, 7.71, 9.36], [3.85, 7.71, 12.05], [5.78, 5.78, 12.05], [5.78, 5.78, 14.78], [3.85, 7.71, 14.78], [3.85, 7.71, 17.5], [5.78, 5.78, 17.5], [5.79, 5.78, 20.27], [3.85, 7.71, 20.18], [3.86, 3.84, 22.87], [5.78, 5.77, 22.93], [3.86, 11.56, 6.73], [5.79, 9.63, 6.52], [5.78, 9.64, 9.26], [3.85, 11.56, 9.36], [3.85, 11.56, 12.05], [5.78, 9.64, 12.05], [5.78, 9.64, 14.78], [3.85, 11.56, 14.78], [3.85, 11.56, 17.5], [5.78, 9.64, 17.5], [5.78, 9.64, 20.29], [3.86, 0.01, 20.18], [3.86, 7.72, 22.8], [5.76, 9.66, 23.03], [7.71, 3.85, 6.73], [9.64, 1.92, 6.52], [9.64, 1.93, 9.26], [7.71, 3.85, 9.36], [7.71, 3.85, 12.05], [9.64, 1.93, 12.05], [9.64, 1.93, 14.78], [7.71, 3.85, 14.78], [7.71, 3.85, 17.5], [9.64, 1.93, 17.5], [9.64, 1.93, 20.29], [7.71, 3.85, 20.18], [7.72, 0.01, 22.83], [9.64, 1.94, 23.02], [7.71, 7.71, 6.73], [9.64, 5.77, 6.52], [9.64, 5.78, 9.26], [7.71, 7.71, 9.36], [7.71, 7.71, 12.05], [9.64, 5.78, 12.05], [9.64, 5.78, 14.78], [7.71, 7.71, 14.78], [7.71, 7.71, 17.5], [9.64, 5.78, 17.5], [9.63, 5.81, 20.27], [7.71, 7.73, 20.21], [7.69, 3.85, 22.81], [9.62, 5.79, 22.96], [7.71, 11.56, 6.73], [9.64, 9.63, 6.52], [9.64, 9.64, 9.26], [7.71, 11.56, 9.36], [7.71, 11.56, 12.05], [9.64, 9.64, 12.05], [9.64, 9.64, 14.78], [7.71, 11.56, 14.78], [7.71, 11.56, 17.5], [9.64, 9.64, 17.5], [9.64, 9.62, 20.32], [7.71, 0.0, 20.2], [7.68, 7.73, 22.92], [9.65, 9.66, 23.06], [6.59, 1.81, 51.08], [9.62, 10.2, 50.99], [7.75, 2.67, 49.04], [8.47, 9.29, 48.97], [5.25, 0.28, 49.55], [9.68, 7.27, 47.91], [6.56, 4.67, 47.87], [6.69, 10.52, 47.66], [9.53, 1.45, 47.65], [5.23, 8.86, 46.25], [5.23, 3.08, 46.25], [8.12, 5.98, 46.22], [6.8, 1.54, 44.81], [9.45, 10.42, 44.78], [9.69, 4.64, 44.62], [6.56, 7.32, 44.61], [8.12, 3.11, 43.18], [8.12, 8.86, 43.17], [5.24, 0.21, 43.17], [9.69, 7.32, 41.75], [6.56, 4.64, 41.72], [6.8, 10.42, 41.56], [9.45, 1.54, 41.54], [5.23, 8.89, 40.11], [5.23, 3.08, 40.11], [8.13, 5.99, 40.11], [6.8, 1.54, 38.68], [9.45, 10.42, 38.65], [9.69, 4.64, 38.49], [6.56, 7.32, 38.47], [8.12, 3.11, 37.04], [8.12, 8.86, 37.04], [5.24, 0.21, 37.04], [9.69, 7.32, 35.61], [6.56, 4.64, 35.59], [6.8, 10.42, 35.42], [9.45, 1.54, 35.41], [5.23, 8.89, 33.98], [5.23, 3.08, 33.98], [8.13, 5.99, 33.97], [6.8, 1.54, 32.55], [9.45, 10.42, 32.52], [9.69, 4.64, 32.36], [6.56, 7.32, 32.34], [8.12, 3.08, 30.92], [8.12, 8.87, 30.91], [5.25, 0.2, 30.92], [9.65, 7.23, 29.58], [6.7, 4.76, 29.47], [6.79, 10.44, 29.27], [9.43, 1.44, 29.27], [11.31, 8.54, 28.16], [10.66, 3.43, 28.27], [8.22, 6.06, 27.64], [9.59, 4.37, 26.21], [6.98, 7.67, 26.13], [0.8, 1.81, 51.08], [3.84, 10.2, 50.99], [1.97, 2.67, 49.04], [2.69, 9.29, 48.97], [11.03, 0.28, 49.55], [3.9, 7.27, 47.91], [0.78, 4.67, 47.87], [0.9, 10.52, 47.66], [3.75, 1.45, 47.65], [11.01, 8.86, 46.25], [11.01, 3.08, 46.25], [2.34, 5.98, 46.22], [1.02, 1.54, 44.81], [3.67, 10.42, 44.78], [3.91, 4.64, 44.62], [0.78, 7.32, 44.61], [2.34, 3.11, 43.18], [2.34, 8.86, 43.17], [11.02, 0.21, 43.17], [3.91, 7.32, 41.75], [0.78, 4.64, 41.72], [1.02, 10.42, 41.56], [3.67, 1.54, 41.54], [11.01, 8.89, 40.11], [11.01, 3.08, 40.11], [2.35, 5.99, 40.11], [1.02, 1.54, 38.68], [3.67, 10.42, 38.65], [3.91, 4.64, 38.49], [0.78, 7.32, 38.47], [2.34, 3.11, 37.04], [2.34, 8.86, 37.04], [11.02, 0.21, 37.04], [3.91, 7.32, 35.61], [0.78, 4.64, 35.59], [1.02, 10.42, 35.42], [3.67, 1.54, 35.41], [11.01, 8.89, 33.98], [11.01, 3.08, 33.98], [2.35, 5.99, 33.97], [1.02, 1.54, 32.55], [3.67, 10.42, 32.52], [3.91, 4.64, 32.36], [0.78, 7.32, 32.34], [2.36, 3.07, 30.91], [2.36, 8.86, 30.9], [11.03, 0.19, 30.95], [3.77, 7.24, 29.38], [0.9, 4.73, 29.48], [1.03, 10.48, 29.29], [3.7, 1.5, 29.22], [5.59, 8.47, 28.07], [4.91, 3.52, 28.17], [2.22, 6.05, 27.52], [3.75, 4.45, 26.15], [0.9, 7.72, 26.1]], "relaxed_positions_A": [[0.01, 3.85, 6.73], [1.93, 1.92, 6.52], [1.93, 1.93, 9.26], [11.56, 3.85, 9.36], [0.0, 3.85, 12.05], [1.93, 1.93, 12.05], [1.93, 1.93, 14.78], [0.0, 3.85, 14.78], [0.0, 3.85, 17.5], [1.93, 1.93, 17.5], [1.92, 1.93, 20.28], [11.56, 3.86, 20.2], [-0.0, 0.0, 22.8], [1.92, 1.92, 23.06], [0.01, 7.71, 6.73], [1.93, 5.77, 6.52], [1.93, 5.78, 9.26], [11.56, 7.71, 9.36], [0.0, 7.71, 12.05], [1.93, 5.78, 12.05], [1.93, 5.78, 14.78], [0.0, 7.71, 14.78], [0.0, 7.71, 17.5], [1.93, 5.78, 17.5], [1.93, 5.78, 20.27], [0.0, 7.71, 20.24], [0.01, 3.86, 22.81], [1.95, 5.76, 23.03], [0.01, 11.56, 6.73], [1.93, 9.63, 6.52], [1.93, 9.64, 9.26], [11.56, 11.56, 9.36], [0.0, 11.56, 12.05], [1.93, 9.64, 12.05], [1.93, 9.64, 14.78], [0.0, 11.56, 14.78], [0.0, 11.56, 17.5], [1.93, 9.64, 17.5], [1.92, 9.64, 20.27], [11.56, 0.0, 20.2], [-0.0, 7.71, 22.9], [1.94, 9.65, 23.01], [3.86, 3.85, 6.73], [5.79, 1.92, 6.52], [5.78, 1.93, 9.26], [3.85, 3.85, 9.36], [3.85, 3.85, 12.05], [5.78, 1.93, 12.05], [5.78, 1.93, 14.78], [3.85, 3.85, 14.78], [3.85, 3.85, 17.5], [5.78, 1.93, 17.5], [5.78, 1.93, 20.29], [3.85, 3.84, 20.2], [3.84, 0.01, 22.81], [5.79, 1.92, 23.1], [3.86, 7.71, 6.73], [5.79, 5.77, 6.52], [5.78, 5.78, 9.26], [3.85, 7.71, 9.36], [3.85, 7.71, 12.05], [5.78, 5.78, 12.05], [5.78, 5.78, 14.78], [3.85, 7.71, 14.78], [3.85, 7.71, 17.5], [5.78, 5.78, 17.5], [5.78, 5.78, 20.26], [3.85, 7.71, 20.2], [3.86, 3.84, 22.82], [5.78, 5.77, 22.96], [3.86, 11.56, 6.73], [5.79, 9.63, 6.52], [5.78, 9.64, 9.26], [3.85, 11.56, 9.36], [3.85, 11.56, 12.05], [5.78, 9.64, 12.05], [5.78, 9.64, 14.78], [3.85, 11.56, 14.78], [3.85, 11.56, 17.5], [5.78, 9.64, 17.5], [5.78, 9.64, 20.28], [3.86, 0.01, 20.2], [3.86, 7.71, 22.8], [5.76, 9.65, 23.06], [7.71, 3.85, 6.73], [9.64, 1.92, 6.52], [9.64, 1.93, 9.26], [7.71, 3.85, 9.36], [7.71, 3.85, 12.05], [9.64, 1.93, 12.05], [9.64, 1.93, 14.78], [7.71, 3.85, 14.78], [7.71, 3.85, 17.5], [9.64, 1.93, 17.5], [9.64, 1.93, 20.28], [7.71, 3.84, 20.2], [7.72, 0.0, 22.83], [9.64, 1.94, 23.06], [7.71, 7.71, 6.73], [9.64, 5.77, 6.52], [9.64, 5.78, 9.26], [7.71, 7.71, 9.36], [7.71, 7.71, 12.05], [9.64, 5.78, 12.05], [9.64, 5.78, 14.78], [7.71, 7.71, 14.78], [7.71, 7.71, 17.5], [9.64, 5.78, 17.5], [9.63, 5.8, 20.26], [7.71, 7.73, 20.22], [7.69, 3.85, 22.81], [9.61, 5.8, 22.99], [7.71, 11.56, 6.73], [9.64, 9.63, 6.52], [9.64, 9.64, 9.26], [7.71, 11.56, 9.36], [7.71, 11.56, 12.05], [9.64, 9.64, 12.05], [9.64, 9.64, 14.78], [7.71, 11.56, 14.78], [7.71, 11.56, 17.5], [9.64, 9.64, 17.5], [9.64, 9.63, 20.3], [7.71, 0.0, 20.22], [7.69, 7.72, 22.86], [9.64, 9.65, 23.09], [6.59, 1.8, 51.1], [9.63, 10.2, 51.02], [7.75, 2.66, 49.06], [8.48, 9.28, 48.99], [5.26, 0.28, 49.57], [9.68, 7.27, 47.94], [6.56, 4.66, 47.89], [6.69, 10.52, 47.68], [9.53, 1.45, 47.67], [5.23, 8.86, 46.27], [5.23, 3.08, 46.27], [8.12, 5.98, 46.25], [6.81, 1.54, 44.83], [9.46, 10.42, 44.81], [9.7, 4.64, 44.65], [6.57, 7.32, 44.63], [8.13, 3.1, 43.2], [8.13, 8.86, 43.2], [5.24, 0.21, 43.19], [9.7, 7.32, 41.77], [6.57, 4.64, 41.74], [6.8, 10.42, 41.58], [9.46, 1.54, 41.56], [5.24, 8.88, 40.13], [5.24, 3.07, 40.13], [8.13, 5.99, 40.13], [6.81, 1.54, 38.7], [9.46, 10.42, 38.68], [9.7, 4.64, 38.51], [6.57, 7.32, 38.5], [8.13, 3.1, 37.07], [8.13, 8.86, 37.06], [5.24, 0.21, 37.06], [9.7, 7.32, 35.64], [6.57, 4.64, 35.61], [6.8, 10.42, 35.45], [9.46, 1.54, 35.43], [5.24, 8.88, 34.0], [5.24, 3.07, 34.0], [8.13, 5.99, 34.0], [6.81, 1.54, 32.57], [9.46, 10.42, 32.54], [9.7, 4.64, 32.38], [6.57, 7.32, 32.36], [8.12, 3.08, 30.92], [8.13, 8.87, 30.92], [5.25, 0.2, 30.94], [9.65, 7.22, 29.6], [6.72, 4.74, 29.46], [6.78, 10.43, 29.29], [9.45, 1.44, 29.28], [11.31, 8.51, 28.17], [10.64, 3.47, 28.26], [8.23, 6.07, 27.63], [9.61, 4.4, 26.19], [6.98, 7.72, 26.15], [0.81, 1.8, 51.1], [3.85, 10.2, 51.02], [1.97, 2.66, 49.06], [2.7, 9.28, 48.99], [11.04, 0.28, 49.57], [3.9, 7.27, 47.94], [0.78, 4.66, 47.89], [0.91, 10.52, 47.68], [3.75, 1.45, 47.67], [11.01, 8.86, 46.27], [11.01, 3.08, 46.27], [2.34, 5.98, 46.25], [1.02, 1.54, 44.83], [3.68, 10.42, 44.81], [3.91, 4.64, 44.65], [0.78, 7.32, 44.63], [2.35, 3.1, 43.2], [2.35, 8.86, 43.2], [11.02, 0.21, 43.19], [3.91, 7.32, 41.77], [0.79, 4.64, 41.74], [1.02, 10.42, 41.58], [3.68, 1.54, 41.56], [11.02, 8.88, 40.13], [11.02, 3.07, 40.13], [2.35, 5.99, 40.13], [1.02, 1.54, 38.7], [3.68, 10.42, 38.68], [3.91, 4.64, 38.51], [0.78, 7.32, 38.5], [2.35, 3.1, 37.07], [2.35, 8.86, 37.06], [11.02, 0.21, 37.06], [3.91, 7.32, 35.64], [0.79, 4.64, 35.61], [1.02, 10.42, 35.45], [3.68, 1.54, 35.43], [11.02, 8.88, 34.0], [11.02, 3.07, 34.0], [2.35, 5.99, 34.0], [1.02, 1.54, 32.57], [3.68, 10.42, 32.54], [3.91, 4.64, 32.38], [0.78, 7.32, 32.36], [2.36, 3.07, 30.92], [2.37, 8.86, 30.91], [11.03, 0.19, 30.96], [3.77, 7.21, 29.44], [0.89, 4.71, 29.5], [1.03, 10.47, 29.31], [3.71, 1.51, 29.23], [5.57, 8.44, 28.1], [4.9, 3.55, 28.18], [2.21, 6.05, 27.54], [3.73, 4.47, 26.15], [0.95, 7.74, 26.11]], "largest_force_eV_per_A": 0.07}, "notes_on_the_results": {"warnings": ["ZnGa₂Te₄'s bare levels, and so the dipole, are those of its partly filled plane, and may be far from a real surface's. So may the line-up, where the crystals hardly bond."]}, "run_times": ["structure search with the learned potential PET-MAD and D3 (238 atoms): 244 s on 16 vCPUs (AMD EPYC).", "r²SCAN+rVV10 potentials and edges of a bulk crystal in our DFT code, 2 runs (2 to 7 atoms): 5 to 7 s each on 16 vCPUs (AMD EPYC).", "HSE06 band edges of a bulk crystal in our DFT code, 2 runs (2 to 7 atoms): 6 to 13 s each on 16 vCPUs (AMD EPYC).", "r²SCAN+rVV10 relaxation of a slab in our DFT code, 3 runs (112 to 238 atoms): 124 to 629 s each on 16 vCPUs (AMD EPYC).", "r²SCAN+rVV10 single point of a slab in our DFT code, 3 runs (112 to 238 atoms): 85 to 346 s each on 16 vCPUs (AMD EPYC, Intel Xeon)."]}